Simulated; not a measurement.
{"formula": "Fr3GeS3", "space_group": "C2/m", "property": "orbital make-up of the electronic states", "method": {"name": "r²SCAN+rVV10, with Löwdin's projections of the states", "program": "our DFT code", "known_error": "In our tests on 61 crystals, our DFT code and VASP agreed within 0.05 eV on a centre and 1 point on a share nine times in ten, but another choice of orbitals often changes a share by 10 to 60% of itself, and typically moves a centre by 0.1 eV, or by 0.3 for an early metal's d and 0.7 for a metal's p."}, "notes": ["Our DFT code projects the states on free atoms' orbitals, made orthogonal by Löwdin's method, and our own script averages over energy, so counts and shares are approximate.", "A shell's centre is the mean energy of the middle 80% of its filled states, over all its element's atoms, and its marks are the means around their 10% and 90% points. Its count includes its share of the bonds, so a formally empty shell has one too.", "Energies are from the valence-band top, and states are counted down to −17 eV. A shell may have gaps between its marks, so its centre is a mean and needn't be a level. Weight in a distant band can pull a mark far out, and the centre too.", "The shares of the highest filled and the lowest empty state are means over any states that are degenerate with them. Those within 0.3 eV can differ, since a flatter band nearby can outweigh that state.", "The values leave out spin–orbit coupling.", "The remaining notes are on the crystal's structure and ground state.", "Nearly all the compounds of Fr from which the hull is built are copies of like elements' compounds, so a missing competing phase is likelier than usual.", "The gap in r²SCAN+rVV10 is typically 20 to 30% too narrow, by our tests."], "caution": "Some of these results are doubtful; see the notes after them.", "values": {"filled_shells": {"Ge 4s": {"electrons_per_atom": 1.3, "centre_eV": -9.06, "lower_mark_eV": -13.2, "upper_mark_eV": -5.0}, "Ge 4p": {"electrons_per_atom": 2.3, "centre_eV": null, "lower_mark_eV": null, "upper_mark_eV": -2.0}, "S 3p": {"electrons_per_atom": 5.0, "centre_eV": -1.53, "lower_mark_eV": -4.4, "upper_mark_eV": -0.6}}, "shares_within_0.3_eV_of_the_valence_band_top_percent": {"S 3p": 77, "Ge 4p": 10, "Ge 4s": 4, "the rest": 9}, "shares_within_0.3_eV_of_the_conduction_band_bottom_percent": {"S 3p": 24, "Ge 4s": 21, "Ge 4p": 4, "the rest": 51}, "shares_of_the_highest_filled_state_percent": {"S 3p": 80, "Ge 4p": 9, "Ge 4s": 4, "the rest": 7}, "shares_of_the_lowest_empty_state_percent": {"Ge 4s": 20, "S 3p": 19, "Ge 4p": 5, "the rest": 56}}, "structure": {"cell": {"a": 9.44, "b": 13.577, "c": 8.731, "beta": 114.89}, "sites": [["Fr", "4e", 0.25, 0.25, 0], ["Fr", "4h", 0, 0.1722, 0.5], ["Fr", "4i", 0.27, 0, 0.3139], ["Ge", "4i", 0.3898, 0, 0.8521], ["S", "4i", 0.1553, 0, 0.8595], ["S", "8j", 0.0904, 0.3656, 0.2866]], "relaxed_in": "r²SCAN+rVV10", "starting_structure": "a guess, made by putting other elements into another crystal's structure, with its cell estimated from like compounds, by learned potentials and a fit to DFT's volumes"}, "ground_state": {"method": "r²SCAN+rVV10", "program": "our DFT code", "energy_above_hull_meV_per_atom": 0, "magnetic_order": "none"}, "notes_on_the_results": {"notes": ["Part of Ge 4p lies far down, among the s bands, which pull its lower mark down to −11.8 eV, and can pull its centre too, which comes out at −5.13 eV, so neither is given as a value.", "The rest of the states lies in shells that aren't named, such as most elements' outer s, or in no orbital, as between the atoms. At the conduction-band bottom it is so large that the named shells are a poor description. Most metals' empty p shells aren't projected on, so their neighbours' counts and shares take in part of that weight."]}, "run_times": {"this_property": ["Our DFT code, r²SCAN+rVV10 single point with density of states (14 atoms, 4×4×4 k-mesh, 448-point k-mesh for the density of states): 88 s on 16 vCPUs (Intel Xeon)."]}}